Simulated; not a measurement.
{"material": "Pnma IrSi(010) on P6₃mc AlN(0001)A", "family": "metals on semiconductors and insulators", "design": {"substrate": "AlN", "film": "IrSi", "fit": 1}, "method": "One abrupt interface between two stoichiometric slabs in vacuum, at 0 K, with the film strained to the substrate. Indices are on the axes of each space group's standard setting. Each crystal was relaxed beforehand in r²SCAN+rVV10 in VASP. The learned potential PET-MAD ranked its faces and endings, and with D3 chose the arrangement, and but for magnetic metals and some other magnets set the film's thinning and inner displacements and each slab's far face, which DFT holds as they are. r²SCAN+rVV10 in our DFT code (PAW, 480 eV, dipole correction) relaxed up to 6 Å on each side of the interface, and the same atoms of each slab alone, for up to three pairs of endings. The values are those of the pair with the highest work of separation less the cost of its two cuts, which is the potential's less what the bare slabs gain in DFT. Band edges are those of the unstrained bulk crystals in HSE06, plus any spin–orbit shift from r²SCAN in VASP, lined up by the atoms' potentials in each slab's middle, and followed to the interface along any field there.", "check_against_measurements": {"summary": "The barriers were compared with published measurements on 249 pairs, whatever face was measured and with a pair's two barriers related by its measured gap, and were 0.45 eV off for electrons and 0.53 for holes (root mean square), with the largest misses on wide gaps. Their differences between two substrates under one metal beat predicting none, though for electrons only narrowly without the gaps of over 5 eV, but those between two metals on one substrate didn't: they were 0.44 eV off against 0.38, though 70% of those measured at 0.2 eV or more had the right sign. The works were compared with those of 62 pairs, mostly from liquid drops on ceramics or glass and then raised by 28% (the median by which the solid metals' calculated surface energies exceed their liquids' measured surface tensions), and were 0.76 J/m² too high on average, most of all on nitrides, SiC and diamond, and their differences were worse than predicting none (1.04 against 0.54 J/m²). The dipole is unchecked. Where two metals' barriers were calculated to differ by 0.65 eV or more, the measured difference was typically a third of that, so a ranking of metals is the calculation's, and may not hold in real contacts. The 25 electron barriers that were calculated at 0.6 eV or less, with 1.5 eV or more for holes, were 0.5 eV too low on average. About a fifth of the library was added after this comparison: most of its magnets, ordered alloys and semimetals, every crystal of over 24 atoms, and those with Pr, Nd or a noble gas. Eleven electron barriers with those metals, seven of them Cr's, were then 0.77 eV off, or 0.43 without Cr on BN, which was 2.2 eV too low. Three more were stopped unfinished.", "properties": {"electron barrier": {"bar": "missed, with an error in a change of substrate of 0.63 eV, against a bar of 0.40 and 1.31 for predicting no change", "least_change_taken_as_resolved": "0.65 eV"}, "hole barrier": {"bar": "missed, with an error in a change of substrate of 0.80 eV, against a bar of 0.40 and 1.71 for predicting no change", "least_change_taken_as_resolved": "0.8 eV"}}, "failed": {"a barrier's change between two metals on one substrate": "an error of 0.44 eV, against a bar of 0.40 and 0.38 for predicting no change", "work of separation": "an error in a change of 1.04 J/m², against a bar of 0.45 and 0.54 for predicting no change"}}, "known_limit": "Against measurements of liquid metals on crystals with a gap, this method's works of separation did worse than predicting no change. They are those of ideal, clean faces, and can be many times the measured ones, above all on diamond, SiC and nitrides.", "warnings": ["Nothing tests how far the two crystals would react in time, or whether this interface could be grown. Other faces, endings or oxygen contents can give very different values."], "caution": "Some of these results are doubtful; see the notes after them.", "substrate": {"formula": "AlN", "space_group": "P6_3mc", "lattice_lengths_A": [3.102, 3.102, 4.972], "face": "(0001)A", "cells_in_the_ending": 4, "outer_planes_before_relaxing": "N, Al₄ at 1.9 Å, N₄ at 2.5 Å", "on_the_relaxed_bare_face": "each element's outermost atom lies at a depth of 0.0 Å for N and 1.1 Å for Al", "hse06_gap_eV": 5.64, "r2scan_rvv10_gap_without_spin_orbit_coupling_eV": 4.88, "spin_orbit_coupling_included": false, "bare_ionisation_energy_eV": 8.2, "bare_electron_affinity_eV": 2.56}, "film": {"formula": "IrSi", "space_group": "Pnma", "lattice_lengths_A": [5.529, 3.248, 6.244], "face": "(010)", "cells_in_the_ending": 1, "outer_planes_before_relaxing": "Ir₂Si₂, Ir₂Si₂ at 1.6 Å", "on_the_relaxed_bare_face": "each element's outermost atom lies at a depth of 0.0 Å for Si and 0.0 Å for Ir", "note": "The lattice lengths are the unstrained crystal's, and the bare levels the strained film's.", "bare_work_function_eV": 4.96}, "fit": "2 cells of IrSi(010) on 8 of AlN(0001)A, with [001] along [11-20], in 66.6 Å² and 208 atoms; the film is strained by −0.7% and −2.8% in the plane and +4.0% along its normal", "values": {"electron_barrier_eV": 2.62, "hole_barrier_eV": 3.02, "work_of_separation_J_per_m2": 3.14, "shortest_distance_across_A": 1.74, "interface_dipole_eV": -0.22}, "standard_errors": {"electron_barrier_eV": 0.08, "hole_barrier_eV": 0.08, "interface_dipole_eV": 0.08}, "definitions": {"electron_barrier_eV": "The substrate's conduction edge less the Fermi level.", "hole_barrier_eV": "The Fermi level less the substrate's valence edge.", "work_of_separation_J_per_m2": "The energy to part the interface into two relaxed slabs, with the film still strained.", "shortest_distance_across_A": "The shortest distance between an atom of the substrate and one of the film.", "interface_dipole_eV": "How far joining raises the film's levels against the substrate's, from where a common vacuum level puts them.", "standard_errors": "Rough allowances for tied endings, a field in a slab, charge in r²SCAN's bands or a semimetal's gap on the k-mesh. They aren't statistical, and leave out the method's own error."}, "search": ["the learned potential PET-MAD, with D3's dispersion, relaxed 32 placings of 2 pairs of endings, and has a work of separation of 3.10 J/m² for this one", "AlN(0001)A is made neutral by a partly filled outer plane, and ends, before relaxing and in 4 cells of its face, in N, Al₄ at 1.9 Å, N₄ at 2.5 Å", "IrSi ends, before relaxing and in one cell of its face, in Ir₂Si₂, Ir₂Si₂ at 1.6 Å"], "other_endings": ["in the same DFT with AlN ending in Al₃, N₄ at 0.6 Å, Al₄ at 2.5 Å, which ranks 0.44 J/m² behind: electron barrier 2.82 eV, hole barrier 2.82 eV, dipole +1.95 eV and work of separation 2.37 J/m², with a bare ionisation energy of 5.82 eV for AlN and Si–N nearest across (its joined cell's furthest atom, of Ir, moved 0.53 Å; less sure, for a field in a slab and states deep in a bare slab's gap)"], "bonding": "shortest distance across 1.74 Å (Si–N, the film's atom first); contacts within 1.17 times their covalent radii and 0.7 Å of both atoms' shortest: Si–N 4.5 per nm² at 1.74–1.77 Å, Ir–N 3.0 per nm² at 2.16–2.18 Å, Ir–Al 7.5 per nm² at 2.50–3.05 Å", "structure": {"cell_A": [[6.203, 0.0, 0.0], [0.0, 10.744, 0.0], [0.0, 0.0, 48.0]], "symbols": "N N N Al Al Al Al N N N N Al Al Al Al N N N N Al Al Al Al N N N N Al Al Al Al N N N N Al Al Al Al N N N N Al Al Al Al N N N N Al Al Al Al N N N N Al Al Al Al N N N N Al Al Al Al N N N N Al Al Al Al N N N N Al Al Al Al N N N N Al Al Al Al N N N N Al Al Al Al N N N N Al Al Al Al N N N N Al Al Al Al N N N N Al Al Al Al N N N N Al Al Al Al N N N N Al Al Al Al N Ir Ir Si Si Ir Ir Si Si Ir Ir Si Si Ir Ir Si Si Ir Ir Si Si Ir Ir Si Si Ir Ir Si Si Ir Ir Si Si Ir Ir Si Si Ir Ir Si Si Ir Ir Si Si Ir Ir Si Si Ir Ir Si Si Ir Ir Si Si Ir Ir Si Si Ir Ir Si Si", "substrate_atoms": 144, "positions_from_the_learned_potential_A": [[3.12, 3.59, 6.65], [1.55, 0.87, 6.65], [6.18, 3.59, 6.65], [1.55, 4.23, 7.19], [2.89, 1.91, 7.19], [4.65, 4.48, 7.1], [0.21, 1.91, 7.19], [1.55, 4.5, 9.04], [3.12, 1.78, 9.04], [4.65, 4.48, 9.07], [6.18, 1.78, 9.04], [4.65, 0.89, 9.64], [3.13, 3.59, 9.61], [1.55, 0.87, 9.61], [6.18, 3.59, 9.61], [4.65, 0.9, 11.51], [3.1, 3.58, 11.51], [1.55, 0.9, 11.51], [0.0, 3.58, 11.51], [1.55, 4.48, 12.1], [3.1, 1.79, 12.1], [4.65, 4.48, 12.1], [0.0, 1.79, 12.1], [1.55, 4.48, 14.0], [3.1, 1.79, 14.0], [4.65, 4.48, 14.0], [0.0, 1.79, 14.0], [4.65, 0.9, 14.59], [3.1, 3.58, 14.59], [1.55, 0.9, 14.59], [0.0, 3.58, 14.59], [4.65, 0.9, 16.48], [3.1, 3.58, 16.48], [1.55, 0.9, 16.48], [0.0, 3.58, 16.48], [1.55, 4.48, 17.07], [3.1, 1.79, 17.07], [4.65, 4.48, 17.07], [0.0, 1.79, 17.07], [1.55, 4.48, 18.97], [3.1, 1.79, 18.97], [4.65, 4.48, 18.97], [0.0, 1.79, 18.97], [4.65, 0.9, 19.56], [3.1, 3.58, 19.56], [1.55, 0.9, 19.56], [0.0, 3.58, 19.56], [4.65, 0.9, 21.46], [3.1, 3.58, 21.46], [1.55, 0.9, 21.46], [0.0, 3.58, 21.46], [1.55, 4.48, 22.04], [3.1, 1.79, 22.04], [4.65, 4.48, 22.04], [0.0, 1.79, 22.04], [1.55, 4.49, 23.98], [3.11, 1.8, 23.93], [4.66, 4.47, 23.94], [0.0, 1.79, 23.94], [4.65, 0.89, 24.49], [3.12, 3.58, 24.53], [1.56, 0.93, 24.49], [6.19, 3.58, 24.53], [4.64, 0.86, 26.36], [3.12, 3.58, 26.43], [1.57, 0.92, 26.42], [0.0, 3.56, 26.45], [1.56, 4.5, 26.91], [3.16, 1.79, 27.02], [4.67, 4.44, 27.13], [6.16, 1.75, 26.98], [6.13, 1.32, 28.81], [0.02, 8.97, 6.65], [4.65, 6.24, 6.65], [3.08, 8.96, 6.65], [4.65, 9.6, 7.19], [5.99, 7.29, 7.19], [1.55, 9.85, 7.1], [3.31, 7.28, 7.19], [4.65, 9.87, 9.04], [0.02, 7.15, 9.04], [1.55, 9.85, 9.07], [3.08, 7.15, 9.04], [1.55, 6.27, 9.64], [0.02, 8.97, 9.61], [4.65, 6.24, 9.61], [3.08, 8.97, 9.61], [1.55, 6.27, 11.51], [6.2, 8.95, 11.51], [4.65, 6.27, 11.51], [3.1, 8.95, 11.51], [4.65, 9.85, 12.1], [6.2, 7.16, 12.1], [1.55, 9.85, 12.1], [3.1, 7.16, 12.1], [4.65, 9.85, 14.0], [6.2, 7.16, 14.0], [1.55, 9.85, 14.0], [3.1, 7.16, 14.0], [1.55, 6.27, 14.59], [6.2, 8.95, 14.59], [4.65, 6.27, 14.59], [3.1, 8.95, 14.59], [1.55, 6.27, 16.48], [6.2, 8.95, 16.48], [4.65, 6.27, 16.48], [3.1, 8.95, 16.48], [4.65, 9.85, 17.07], [6.2, 7.16, 17.07], [1.55, 9.85, 17.07], [3.1, 7.16, 17.07], [4.65, 9.85, 18.97], [6.2, 7.16, 18.97], [1.55, 9.85, 18.97], [3.1, 7.16, 18.97], [1.55, 6.27, 19.56], [6.2, 8.95, 19.56], [4.65, 6.27, 19.56], [3.1, 8.95, 19.56], [1.55, 6.27, 21.46], [6.2, 8.95, 21.46], [4.65, 6.27, 21.46], [3.1, 8.95, 21.46], [4.65, 9.85, 22.04], [6.2, 7.16, 22.04], [1.55, 9.85, 22.04], [3.1, 7.16, 22.04], [4.65, 9.84, 23.93], [6.19, 7.16, 23.94], [1.56, 9.85, 23.99], [3.1, 7.16, 23.96], [1.54, 6.29, 24.53], [6.18, 8.94, 24.5], [4.65, 6.24, 24.52], [3.13, 8.94, 24.51], [1.54, 6.35, 26.45], [6.2, 8.95, 26.42], [4.64, 6.23, 26.42], [3.13, 8.96, 26.48], [4.69, 9.87, 27.09], [6.13, 7.18, 27.09], [1.55, 9.86, 26.74], [3.15, 7.16, 27.01], [1.69, 4.74, 28.71], [2.21, 2.15, 41.35], [1.66, 10.21, 41.35], [0.09, 3.05, 41.35], [3.78, 0.36, 41.35], [4.77, 2.07, 39.86], [5.3, 4.76, 39.87], [0.87, 1.07, 39.76], [3.0, 3.76, 39.77], [2.2, 2.02, 37.99], [1.67, 10.07, 37.99], [6.12, 3.01, 38.06], [3.95, 0.33, 38.06], [4.77, 2.03, 36.34], [5.3, 4.73, 36.34], [0.83, 1.05, 36.34], [3.06, 3.74, 36.34], [2.22, 2.02, 34.64], [1.66, 10.07, 34.63], [6.16, 3.0, 34.67], [3.93, 0.28, 34.63], [4.75, 2.0, 32.98], [5.31, 4.72, 33.01], [0.77, 0.99, 33.01], [3.15, 3.74, 33.13], [2.14, 2.06, 31.48], [1.74, 10.05, 31.02], [6.12, 3.0, 31.34], [3.95, 0.37, 31.23], [4.16, 1.96, 29.4], [5.14, 4.49, 29.71], [1.52, 1.12, 29.5], [2.83, 3.9, 29.72], [2.21, 7.52, 41.35], [1.66, 4.84, 41.35], [0.09, 8.42, 41.35], [3.78, 5.74, 41.35], [4.77, 7.45, 39.86], [5.3, 10.13, 39.87], [0.87, 6.44, 39.76], [3.0, 9.13, 39.77], [2.2, 7.39, 37.99], [1.67, 4.7, 37.99], [6.12, 8.38, 38.06], [3.95, 5.7, 38.06], [4.77, 7.4, 36.34], [5.3, 10.1, 36.34], [0.83, 6.43, 36.34], [3.06, 9.11, 36.34], [2.21, 7.42, 34.65], [1.65, 4.73, 34.7], [6.12, 8.39, 34.63], [3.92, 5.74, 34.67], [4.77, 7.41, 32.85], [5.32, 10.07, 32.87], [0.8, 6.52, 32.98], [3.02, 9.12, 32.9], [2.21, 7.35, 31.14], [1.64, 4.71, 31.65], [6.16, 8.41, 31.1], [3.92, 5.69, 31.29], [5.01, 7.21, 29.42], [5.37, 10.13, 29.49], [0.9, 5.99, 29.67], [3.39, 8.95, 29.75]], "relaxed_positions_A": [[3.12, 3.59, 6.65], [1.55, 0.87, 6.65], [6.18, 3.59, 6.65], [1.55, 4.23, 7.19], [2.89, 1.91, 7.19], [4.65, 4.48, 7.1], [0.21, 1.91, 7.19], [1.55, 4.5, 9.04], [3.12, 1.78, 9.04], [4.65, 4.48, 9.07], [6.18, 1.78, 9.04], [4.65, 0.89, 9.64], [3.13, 3.59, 9.61], [1.55, 0.87, 9.61], [6.18, 3.59, 9.61], [4.65, 0.9, 11.51], [3.1, 3.58, 11.51], [1.55, 0.9, 11.51], [0.0, 3.58, 11.51], [1.55, 4.48, 12.1], [3.1, 1.79, 12.1], [4.65, 4.48, 12.1], [0.0, 1.79, 12.1], [1.55, 4.48, 14.0], [3.1, 1.79, 14.0], [4.65, 4.48, 14.0], [0.0, 1.79, 14.0], [4.65, 0.9, 14.59], [3.1, 3.58, 14.59], [1.55, 0.9, 14.59], [0.0, 3.58, 14.59], [4.65, 0.9, 16.48], [3.1, 3.58, 16.48], [1.55, 0.9, 16.48], [0.0, 3.58, 16.48], [1.55, 4.48, 17.07], [3.1, 1.79, 17.07], [4.65, 4.48, 17.07], [0.0, 1.79, 17.07], [1.55, 4.48, 18.97], [3.1, 1.79, 18.97], [4.65, 4.48, 18.97], [0.0, 1.79, 18.97], [4.65, 0.9, 19.56], [3.1, 3.58, 19.56], [1.55, 0.9, 19.56], [0.0, 3.58, 19.56], [4.65, 0.9, 21.46], [3.1, 3.58, 21.46], [1.55, 0.9, 21.46], [0.0, 3.58, 21.46], [1.55, 4.48, 22.04], [3.1, 1.79, 22.04], [4.65, 4.48, 22.04], [0.0, 1.79, 22.04], [1.55, 4.49, 23.97], [3.11, 1.8, 23.92], [4.66, 4.47, 23.93], [0.01, 1.79, 23.94], [4.65, 0.89, 24.5], [3.12, 3.58, 24.54], [1.56, 0.91, 24.51], [6.19, 3.58, 24.54], [4.65, 0.86, 26.35], [3.13, 3.57, 26.42], [1.58, 0.91, 26.42], [-0.0, 3.56, 26.44], [1.56, 4.5, 26.92], [3.16, 1.79, 27.05], [4.66, 4.45, 27.14], [6.17, 1.76, 26.99], [6.15, 1.34, 28.82], [0.02, 8.97, 6.65], [4.65, 6.24, 6.65], [3.08, 8.96, 6.65], [4.65, 9.6, 7.19], [5.99, 7.29, 7.19], [1.55, 9.85, 7.1], [3.31, 7.28, 7.19], [4.65, 9.87, 9.04], [0.02, 7.15, 9.04], [1.55, 9.85, 9.07], [3.08, 7.15, 9.04], [1.55, 6.27, 9.64], [0.02, 8.97, 9.61], [4.65, 6.24, 9.61], [3.08, 8.97, 9.61], [1.55, 6.27, 11.51], [6.2, 8.95, 11.51], [4.65, 6.27, 11.51], [3.1, 8.95, 11.51], [4.65, 9.85, 12.1], [6.2, 7.16, 12.1], [1.55, 9.85, 12.1], [3.1, 7.16, 12.1], [4.65, 9.85, 14.0], [6.2, 7.16, 14.0], [1.55, 9.85, 14.0], [3.1, 7.16, 14.0], [1.55, 6.27, 14.59], [6.2, 8.95, 14.59], [4.65, 6.27, 14.59], [3.1, 8.95, 14.59], [1.55, 6.27, 16.48], [6.2, 8.95, 16.48], [4.65, 6.27, 16.48], [3.1, 8.95, 16.48], [4.65, 9.85, 17.07], [6.2, 7.16, 17.07], [1.55, 9.85, 17.07], [3.1, 7.16, 17.07], [4.65, 9.85, 18.97], [6.2, 7.16, 18.97], [1.55, 9.85, 18.97], [3.1, 7.16, 18.97], [1.55, 6.27, 19.56], [6.2, 8.95, 19.56], [4.65, 6.27, 19.56], [3.1, 8.95, 19.56], [1.55, 6.27, 21.46], [6.2, 8.95, 21.46], [4.65, 6.27, 21.46], [3.1, 8.95, 21.46], [4.65, 9.85, 22.04], [6.2, 7.16, 22.04], [1.55, 9.85, 22.04], [3.1, 7.16, 22.04], [4.65, 9.84, 23.94], [6.19, 7.16, 23.94], [1.55, 9.85, 23.97], [3.1, 7.17, 23.96], [1.54, 6.3, 24.55], [6.19, 8.94, 24.53], [4.65, 6.25, 24.53], [3.12, 8.95, 24.55], [1.53, 6.35, 26.47], [6.2, 8.95, 26.44], [4.63, 6.22, 26.42], [3.11, 8.97, 26.51], [4.69, 9.89, 27.12], [6.11, 7.17, 27.13], [1.53, 9.87, 26.87], [3.15, 7.15, 27.04], [1.72, 4.72, 28.71], [2.21, 2.14, 41.34], [1.66, 10.2, 41.33], [0.09, 3.04, 41.33], [3.78, 0.36, 41.34], [4.77, 2.07, 39.85], [5.3, 4.75, 39.86], [0.87, 1.06, 39.75], [3.0, 3.75, 39.75], [2.2, 2.01, 37.98], [1.67, 10.07, 37.98], [6.12, 3.0, 38.04], [3.95, 0.32, 38.05], [4.77, 2.02, 36.33], [5.3, 4.72, 36.33], [0.83, 1.04, 36.33], [3.06, 3.73, 36.33], [2.24, 2.01, 34.64], [1.63, 10.07, 34.66], [6.19, 2.98, 34.68], [3.9, 0.25, 34.63], [4.75, 1.97, 33.02], [5.31, 4.72, 33.03], [0.78, 0.98, 33.03], [3.16, 3.73, 33.13], [2.17, 2.04, 31.51], [1.73, 10.03, 30.99], [6.13, 2.98, 31.39], [3.95, 0.37, 31.26], [4.16, 1.96, 29.38], [5.15, 4.46, 29.71], [1.55, 1.13, 29.51], [2.82, 3.89, 29.77], [2.21, 7.52, 41.34], [1.66, 4.83, 41.33], [0.09, 8.41, 41.33], [3.78, 5.73, 41.34], [4.77, 7.44, 39.85], [5.3, 10.12, 39.86], [0.87, 6.43, 39.75], [3.0, 9.12, 39.75], [2.2, 7.38, 37.98], [1.67, 4.69, 37.98], [6.12, 8.38, 38.04], [3.95, 5.69, 38.05], [4.77, 7.4, 36.33], [5.3, 10.09, 36.33], [0.83, 6.42, 36.33], [3.06, 9.1, 36.33], [2.22, 7.42, 34.66], [1.64, 4.73, 34.67], [6.12, 8.36, 34.63], [3.9, 5.72, 34.67], [4.75, 7.41, 32.86], [5.33, 10.05, 32.87], [0.81, 6.54, 32.97], [3.0, 9.12, 32.91], [2.23, 7.34, 31.09], [1.61, 4.72, 31.67], [6.16, 8.39, 31.14], [3.92, 5.66, 31.31], [4.99, 7.2, 29.47], [5.38, 10.16, 29.51], [0.9, 5.96, 29.67], [3.4, 8.96, 29.75]], "largest_force_eV_per_A": 0.034}, "notes_on_the_results": {"warnings": ["The slab of AlN carries a field, by which its levels are put 0.53 eV lower at the interface than in its middle. The values are less sure for that.", "Alone, the slab of AlN has states deep in its gap, as a face that isn't fully reconstructed does. Its bare levels, the dipole and the work may therefore be far from a real surface's, and so may the line-up where the crystals hardly bond.", "The joined cell has rearranged, moving an atom of N in AlN by 2.8 Å, and another search could end elsewhere.", "Alone, the slab of AlN has rearranged, moving an atom of N by 1.9 Å. Its bare levels are that slab's, and the work is measured against it."]}, "run_times": ["structure search with the learned potential PET-MAD and D3 (208 atoms): 781 s on 16 vCPUs (AMD EPYC).", "r²SCAN+rVV10 potentials and edges of a bulk crystal in our DFT code (4 atoms): 4 s on 16 vCPUs (AMD EPYC).", "HSE06 band edges of a bulk crystal in our DFT code (4 atoms): 8 s on 16 vCPUs (Intel Xeon).", "r²SCAN+rVV10 relaxation of a slab in our DFT code, 5 runs (64 to 208 atoms): 75 to 700 s each on 16 vCPUs (AMD EPYC).", "r²SCAN+rVV10 single point of a slab in our DFT code, 2 runs (208 atoms): 299 to 373 s each on 60 vCPUs (Intel Xeon).", "r²SCAN+rVV10 single point of a slab in our DFT code, 3 runs (64 to 144 atoms): 103 to 148 s each on 16 vCPUs (AMD EPYC, Intel Xeon)."]}